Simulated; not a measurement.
{"formula": "LaRu2IrB2", "space_group": "Cmmm", "property": "orbital make-up of the electronic states", "method": {"name": "r²SCAN, with Löwdin's projections of the states", "program": "our DFT code", "known_error": "In our tests on 61 crystals, our DFT code and VASP agreed within 0.05 eV on a centre and 1 point on a share nine times in ten, but another choice of orbitals often changes a share by 10 to 60% of itself, and typically moves a centre by 0.1 eV, or by 0.3 for an early metal's d and 0.7 for a metal's p."}, "notes": ["Our DFT code projects the states on free atoms' orbitals, made orthogonal by Löwdin's method, and our own script averages over energy, so counts and shares are approximate.", "A shell's centre is the mean energy of the middle 80% of its filled states, over all its element's atoms, and its marks are the means around their 10% and 90% points. Its count includes its share of the bonds, so a formally empty shell has one too.", "Energies are from the Fermi level, and states are counted down to −12 eV, or −17 for La 5d and B 2p. A shell may have gaps between its marks, so its centre is a mean and needn't be a level. Weight in a distant band can pull a mark far out, and the centre too.", "Densities of states are of both spins, and are converged to about 5%, except beside narrow peaks and in dips. Those at the Fermi level are averaged over about 0.1 eV, so beside a steep edge they take in its tail.", "The rest of the states lies in shells that aren't named, such as most elements' outer s, or in no orbital, as between the atoms. Most metals' empty p shells aren't projected on, so their neighbours' counts and shares take in part of that weight.", "The d shell of La is wide enough to take in part of the neighbours' states, so its weight in the filled states and at the Fermi level can be too high.", "The f shell of La is empty in the free atom, so its count is mixed in from other states, and its weight in the filled states and at the Fermi level depends much on the projection.", "These states are calculated without spin–orbit coupling, which would split Ir 5d."], "structure": {"cell": {"a": 5.654, "b": 9.637, "c": 2.999}, "sites": [["La", "2a", 0, 0, 0], ["Ir", "2c", 0.5, 0, 0.5], ["Ru", "4f", 0.25, 0.25, 0.5], ["B", "4i", 0, 0.3294, 0]], "relaxed_in": "r²SCAN", "starting_structure": "a guess, made by putting other elements into a structure that a learned potential had relaxed, and scaling its cell"}, "values": {"filled_shells": {"La 5d": {"electrons_per_atom": 2.1, "centre_eV": -2.84, "lower_mark_eV": -7.6, "upper_mark_eV": -0.7}, "La 4f": {"electrons_per_atom": 0.3, "centre_eV": -1.64, "lower_mark_eV": -4.3, "upper_mark_eV": -0.3}, "Ir 5d": {"electrons_per_atom": 7.8, "centre_eV": -3.25, "lower_mark_eV": -6.2, "upper_mark_eV": -1.0}, "Ru 4d": {"electrons_per_atom": 7.2, "centre_eV": -2.4, "lower_mark_eV": -5.6, "upper_mark_eV": -0.5}, "B 2p": {"electrons_per_atom": 2.4, "centre_eV": -3.99, "lower_mark_eV": -6.6, "upper_mark_eV": -1.3}}, "states_at_the_fermi_level_per_eV_per_atom": 0.52, "mean_states_per_eV_per_atom_in_ranges_from_the_fermi_level": {"−1.5 to 0 eV": 0.96, "−0.3 to 0 eV": 0.62, "0 to 0.3 eV": 0.35, "0 to 1.5 eV": 0.31}, "shares_at_the_fermi_level_percent": {"Ru 4d": 59, "Ir 5d": 12, "B 2p": 10, "La 5d": 10, "La 4f": 3, "the rest": 6}, "states_at_the_fermi_level_per_eV_per_atom_of_its_element": {"La 5d": 0.3, "La 4f": 0.096, "Ir 5d": 0.37, "Ru 4d": 0.92, "B 2p": 0.16}}, "ground_state": {"method": "r²SCAN", "program": "our DFT code", "energy_above_hull_meV_per_atom": 41, "magnetic_order": "none"}, "notes_on_the_results": {"notes": ["Within 1.5 eV of the Fermi level the density of states, per eV and atom and averaged over about 0.1 eV, is highest (1.23) at −1.00 eV. It stays above half of that from −2.03 to −0.28 eV, which reaches beyond those 1.5 eV. Within 1.5 eV of the Fermi level it is lowest (0.24) at +0.35 eV."]}, "run_times": {"this_property": ["Our DFT code, r²SCAN single point with density of states (6 atoms, 588 k-points, 4,312-point k-mesh for the density of states): 17 s on 16 vCPUs (AMD EPYC)."]}}